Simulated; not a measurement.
{"material": "P6₃/mmc Cr₂AlC(10-10) on F-43m ZnSe(110)", "family": "metals on semiconductors and insulators", "design": {"substrate": "ZnSe", "film": "Cr2AlC", "fit": 1}, "method": "One abrupt interface between two stoichiometric slabs in vacuum, at 0 K, with the film strained to the substrate. Indices are on the axes of each space group's standard setting. Each crystal was relaxed beforehand in r²SCAN+rVV10 in VASP. The learned potential PET-MAD ranked its faces and endings, and with D3 chose the arrangement, and but for magnetic metals and some other magnets set the film's thinning and inner displacements and each slab's far face, which DFT holds as they are. r²SCAN+rVV10 in our DFT code (PAW, 480 eV, dipole correction) relaxed up to 6 Å on each side of the interface, and the same atoms of each slab alone, for up to three pairs of endings. The values are those of the pair with the highest work of separation less the cost of its two cuts, which is the potential's less what the bare slabs gain in DFT. Band edges are those of the unstrained bulk crystals in HSE06, plus any spin–orbit shift from r²SCAN in VASP, lined up by the atoms' potentials in each slab's middle, and followed to the interface along any field there.", "check_against_measurements": {"summary": "The barriers were compared with published measurements on 249 pairs, whatever face was measured and with a pair's two barriers related by its measured gap, and were 0.45 eV off for electrons and 0.53 for holes (root mean square), with the largest misses on wide gaps. Their differences between two substrates under one metal beat predicting none, though for electrons only narrowly without the gaps of over 5 eV, but those between two metals on one substrate didn't: they were 0.44 eV off against 0.38, though 70% of those measured at 0.2 eV or more had the right sign. The works were compared with those of 62 pairs, mostly from liquid drops on ceramics or glass and then raised by 28% (the median by which the solid metals' calculated surface energies exceed their liquids' measured surface tensions), and were 0.76 J/m² too high on average, most of all on nitrides, SiC and diamond, and their differences were worse than predicting none (1.04 against 0.54 J/m²). The dipole is unchecked. Where two metals' barriers were calculated to differ by 0.65 eV or more, the measured difference was typically a third of that, so a ranking of metals is the calculation's, and may not hold in real contacts. The 25 electron barriers that were calculated at 0.6 eV or less, with 1.5 eV or more for holes, were 0.5 eV too low on average. About a fifth of the library was added after this comparison: most of its magnets, ordered alloys and semimetals, every crystal of over 24 atoms, and those with Pr, Nd or a noble gas. Eleven electron barriers with those metals, seven of them Cr's, were then 0.77 eV off, or 0.43 without Cr on BN, which was 2.2 eV too low. Three more were stopped unfinished.", "properties": {"electron barrier": {"bar": "missed, with an error in a change of substrate of 0.63 eV, against a bar of 0.40 and 1.31 for predicting no change", "least_change_taken_as_resolved": "0.65 eV"}, "hole barrier": {"bar": "missed, with an error in a change of substrate of 0.80 eV, against a bar of 0.40 and 1.71 for predicting no change", "least_change_taken_as_resolved": "0.8 eV"}}, "failed": {"a barrier's change between two metals on one substrate": "an error of 0.44 eV, against a bar of 0.40 and 0.38 for predicting no change", "work of separation": "an error in a change of 1.04 J/m², against a bar of 0.45 and 0.54 for predicting no change"}}, "known_limit": "Against measurements of liquid metals on crystals with a gap, this method's works of separation did worse than predicting no change. They are those of ideal, clean faces, and can be many times the measured ones, above all on diamond, SiC and nitrides. Our DFT code often warns that a k-mesh, which is shifted off Γ, lacks the crystal's symmetry. For 107 bulk crystals with that warning, the HSE06 gaps were within 0.1 eV of VASP's. Its effect on the slabs is untested.", "warnings": ["Cr₂AlC is taken to have no magnetic order, and so has no spin here, whether or not r²SCAN would give it a moment.", "Nothing tests how far the two crystals would react in time, or whether this interface could be grown. Other faces, endings or oxygen contents can give very different values."], "caution": "Some of these results are doubtful; see the notes after them.", "substrate": {"formula": "ZnSe", "space_group": "F-43m", "lattice_lengths_A": [5.645, 5.645, 5.645], "face": "(110)", "cells_in_the_ending": 1, "outer_planes_before_relaxing": "ZnSe, ZnSe at 2.0 Å", "on_the_relaxed_bare_face": "each element's outermost atom lies at a depth of 0.0 Å for Se and 0.6 Å for Zn", "hse06_gap_eV": 2.34, "r2scan_rvv10_gap_without_spin_orbit_coupling_eV": 1.87, "spin_orbit_coupling_included": true, "bare_ionisation_energy_eV": 6.18, "bare_electron_affinity_eV": 3.83}, "film": {"formula": "Cr2AlC", "space_group": "P6_3/mmc", "lattice_lengths_A": [2.824, 2.824, 12.603], "face": "(10-10)", "cells_in_the_ending": 1, "outer_planes_before_relaxing": "Al, Cr₂ at 0.8 Å, C₂ at 1.6 Å, Cr₂Al at 2.4 Å", "on_the_relaxed_bare_face": "each element's outermost atom lies at a depth of 0.0 Å for Al, 1.0 Å for Cr and 1.5 Å for C", "note": "The lattice lengths are the unstrained crystal's, and the bare levels the strained film's.", "bare_work_function_eV": 4.42}, "fit": "2 cells of Cr₂AlC(10-10) on 3 of ZnSe(110), with [1-210] along [001], in 67.6 Å² and 140 atoms; the film is strained by −0.1% and −5.0% in the plane and +2.4% along its normal", "values": {"electron_barrier_eV": 0.5, "hole_barrier_eV": 1.84, "work_of_separation_J_per_m2": 0.89, "shortest_distance_across_A": 2.11, "interface_dipole_eV": 0.09}, "standard_errors": {}, "definitions": {"electron_barrier_eV": "The substrate's conduction edge less the Fermi level.", "hole_barrier_eV": "The Fermi level less the substrate's valence edge.", "work_of_separation_J_per_m2": "The energy to part the interface into two relaxed slabs, with the film still strained.", "shortest_distance_across_A": "The shortest distance between an atom of the substrate and one of the film.", "interface_dipole_eV": "How far joining raises the film's levels against the substrate's, from where a common vacuum level puts them."}, "search": ["the learned potential PET-MAD, with D3's dispersion, relaxed 32 placings, and has a work of separation of 0.84 J/m² for this one", "ZnSe ends, before relaxing and in one cell of its face, in ZnSe, ZnSe at 2.0 Å", "Cr₂AlC ends, before relaxing and in one cell of its face, in Al, Cr₂ at 0.8 Å, C₂ at 1.6 Å, Cr₂Al at 2.4 Å"], "other_endings": [], "bonding": "shortest distance across 2.11 Å (C–Zn, the film's atom first); contacts within 1.17 times their covalent radii and 0.7 Å of both atoms' shortest: C–Zn 1.5 per nm² at 2.11 Å, Al–Se 3.0 per nm² at 2.40 Å, Cr–Zn 7.4 per nm² at 2.45–2.63 Å, Cr–Se 5.9 per nm² at 2.47–2.54 Å", "structure": {"cell_A": [[0.0, 5.645, 0.0], [-11.974, 0.0, 0.0], [0.0, 0.0, 46.08]], "symbols": "Zn Se Zn Se Zn Se Zn Se Zn Se Zn Se Zn Se Zn Se Zn Se Zn Se Zn Se Zn Se Zn Se Zn Se Zn Se Zn Se Zn Se Zn Se Zn Se Zn Se Zn Se Zn Se Zn Se Zn Se Zn Se Zn Se Zn Se Zn Se Zn Se Zn Se Al Cr Cr C C Cr Cr Al Cr Cr Al C C Cr Cr Al Cr Cr Al C C Cr Cr Al Cr Cr Al C C Cr Cr Al Cr Cr Al C C Cr Cr Al Al Cr Cr C C Cr Cr Al Cr Cr Al C C Cr Cr Al Cr Cr Al C C Cr Cr Al Cr Cr Al C C Cr Cr Al Cr Cr Al C C Cr Cr Al", "substrate_atoms": 60, "positions_from_the_learned_potential_A": [[-5.99, 3.24, 7.51], [-3.99, 4.36, 6.88], [-7.98, 5.63, 8.95], [-5.99, 1.41, 9.05], [-5.99, 2.83, 11.05], [-7.98, 4.25, 11.01], [-7.98, 0.0, 13.02], [-5.99, 1.41, 13.02], [-5.99, 2.82, 15.01], [-7.98, 4.23, 15.01], [-7.98, 0.0, 17.01], [-5.99, 1.41, 17.01], [-5.99, 2.82, 19.01], [-7.98, 4.23, 19.01], [-8.02, 5.6, 21.04], [-6.01, 1.33, 20.93], [-6.05, 2.92, 22.66], [-7.95, 4.33, 23.18], [-5.03, 4.42, 25.03], [-5.82, 1.59, 24.83], [-2.0, 3.24, 7.51], [-0.0, 4.36, 6.88], [-3.99, 5.63, 8.95], [-2.0, 1.41, 9.05], [-1.99, 2.83, 11.05], [-3.99, 4.25, 11.01], [-3.99, 0.0, 13.02], [-2.0, 1.41, 13.02], [-2.0, 2.82, 15.01], [-3.99, 4.23, 15.01], [-3.99, 0.0, 17.01], [-2.0, 1.41, 17.01], [-2.0, 2.82, 19.01], [-3.99, 4.23, 19.01], [-3.96, 0.02, 20.97], [-1.97, 1.41, 21.0], [-1.94, 2.7, 23.05], [-3.95, 4.15, 22.92], [-3.53, 0.89, 26.1], [-1.59, 1.61, 25.14], [-9.98, 3.24, 7.51], [-7.99, 4.36, 6.88], [-11.97, 5.63, 8.95], [-9.98, 1.41, 9.05], [-9.98, 2.83, 11.05], [-11.97, 4.25, 11.01], [0.0, 0.0, 13.02], [-9.98, 1.41, 13.02], [-9.98, 2.82, 15.01], [0.0, 4.23, 15.01], [0.0, 0.0, 17.01], [-9.98, 1.41, 17.01], [-9.98, 2.82, 19.01], [0.0, 4.23, 19.01], [-0.0, 5.63, 21.01], [-9.97, 1.4, 20.99], [-9.93, 2.98, 22.81], [-11.97, 4.26, 23.05], [-11.83, 5.51, 25.17], [-9.87, 1.6, 24.89], [-1.94, 4.33, 39.2], [-3.87, 0.09, 38.21], [-11.97, 0.1, 38.21], [-10.78, 4.33, 37.77], [-5.06, 4.33, 37.76], [-5.97, 0.09, 36.79], [-9.88, 0.1, 36.79], [-1.94, 0.1, 36.71], [-3.98, 4.33, 35.99], [-11.87, 4.33, 36.0], [-7.93, 4.33, 36.01], [-10.84, 0.1, 35.15], [-5.01, 0.09, 35.15], [-6.01, 1.5, 34.29], [-9.84, 1.51, 34.3], [-1.94, 1.51, 34.34], [-3.91, 0.1, 33.52], [-11.94, 0.09, 33.52], [-7.93, 0.1, 33.46], [-10.92, 4.33, 32.69], [-4.93, 4.33, 32.69], [-5.97, 0.09, 31.84], [-9.89, 0.09, 31.83], [-1.93, 0.1, 31.89], [-3.88, 4.33, 31.08], [-11.97, 4.33, 31.06], [-7.93, 4.33, 30.98], [-10.96, 0.1, 30.19], [-4.9, 0.1, 30.22], [-5.92, 1.5, 29.36], [-9.93, 1.51, 29.32], [-1.93, 1.51, 29.41], [-3.84, 0.08, 28.66], [-0.01, 0.07, 28.6], [-7.91, 0.07, 28.52], [-11.12, 4.33, 27.56], [-4.74, 4.32, 27.71], [-5.8, 0.09, 26.95], [-10.0, 0.11, 26.99], [-7.93, 4.35, 26.01], [-1.94, 1.51, 39.2], [-3.87, 2.92, 38.21], [-11.97, 2.92, 38.21], [-10.78, 1.51, 37.77], [-5.06, 1.51, 37.76], [-5.97, 2.92, 36.79], [-9.88, 2.92, 36.79], [-1.94, 2.92, 36.71], [-3.98, 1.5, 35.99], [-11.87, 1.51, 36.0], [-7.93, 1.51, 36.01], [-10.84, 2.92, 35.15], [-5.01, 2.92, 35.15], [-6.01, 4.33, 34.29], [-9.84, 4.33, 34.3], [-1.94, 4.33, 34.34], [-3.91, 2.92, 33.52], [-11.94, 2.91, 33.52], [-7.93, 2.92, 33.46], [-10.92, 1.5, 32.69], [-4.93, 1.5, 32.69], [-5.96, 2.92, 31.84], [-9.89, 2.92, 31.83], [-1.93, 2.92, 31.89], [-3.87, 1.51, 31.08], [-11.97, 1.5, 31.06], [-7.93, 1.51, 30.99], [-10.96, 2.92, 30.19], [-4.9, 2.91, 30.21], [-5.91, 4.34, 29.37], [-9.95, 4.33, 29.32], [-1.93, 4.33, 29.41], [-3.85, 2.92, 28.66], [-0.0, 2.93, 28.6], [-7.91, 2.94, 28.53], [-11.13, 1.5, 27.67], [-4.74, 1.52, 27.71], [-5.84, 2.92, 26.99], [-9.98, 2.89, 27.02], [-7.87, 1.5, 26.25]], "relaxed_positions_A": [[-5.99, 3.24, 7.51], [-3.99, 4.36, 6.88], [-7.98, 5.63, 8.95], [-5.99, 1.41, 9.05], [-5.99, 2.83, 11.05], [-7.98, 4.25, 11.01], [-7.98, 0.0, 13.02], [-5.99, 1.41, 13.02], [-5.99, 2.82, 15.01], [-7.98, 4.23, 15.01], [-7.98, 0.0, 17.01], [-5.99, 1.41, 17.01], [-5.99, 2.82, 19.01], [-7.98, 4.23, 19.01], [-8.01, 5.61, 21.05], [-5.99, 1.33, 20.92], [-6.06, 2.93, 22.68], [-7.95, 4.33, 23.14], [-4.75, 4.38, 25.21], [-5.89, 1.57, 24.82], [-2.0, 3.24, 7.51], [-0.0, 4.36, 6.88], [-3.99, 5.63, 8.95], [-2.0, 1.41, 9.05], [-1.99, 2.83, 11.05], [-3.99, 4.25, 11.01], [-3.99, 0.0, 13.02], [-2.0, 1.41, 13.02], [-2.0, 2.82, 15.01], [-3.99, 4.23, 15.01], [-3.99, 0.0, 17.01], [-2.0, 1.41, 17.01], [-2.0, 2.82, 19.01], [-3.99, 4.23, 19.01], [-3.95, -0.0, 21.02], [-1.98, 1.4, 20.99], [-1.93, 2.68, 23.05], [-3.94, 4.13, 22.96], [-3.37, 0.86, 26.3], [-1.54, 1.64, 25.16], [-9.98, 3.24, 7.51], [-7.99, 4.36, 6.88], [-11.97, 5.63, 8.95], [-9.98, 1.41, 9.05], [-9.98, 2.83, 11.05], [-11.97, 4.25, 11.01], [0.0, 0.0, 13.02], [-9.98, 1.41, 13.02], [-9.98, 2.82, 15.01], [0.0, 4.23, 15.01], [0.0, 0.0, 17.01], [-9.98, 1.41, 17.01], [-9.98, 2.82, 19.01], [0.0, 4.23, 19.01], [-0.01, 5.62, 21.04], [-9.98, 1.4, 20.98], [-9.93, 3.0, 22.78], [-11.97, 4.26, 23.06], [-11.87, 5.43, 25.29], [-9.95, 1.61, 24.87], [-1.95, 4.35, 39.22], [-3.89, 0.11, 38.23], [-11.99, 0.12, 38.23], [-10.8, 4.35, 37.78], [-5.08, 4.35, 37.78], [-5.99, 0.11, 36.81], [-9.9, 0.12, 36.8], [-1.95, 0.12, 36.73], [-4.0, 4.35, 36.01], [-11.88, 4.35, 36.01], [-7.95, 4.35, 36.02], [-10.86, 0.12, 35.17], [-5.03, 0.11, 35.17], [-6.03, 1.52, 34.31], [-9.86, 1.53, 34.31], [-1.96, 1.53, 34.36], [-3.93, 0.12, 33.53], [-11.96, 0.11, 33.54], [-7.95, 0.12, 33.47], [-10.94, 4.35, 32.7], [-4.95, 4.35, 32.7], [-5.98, 0.11, 31.86], [-9.91, 0.11, 31.85], [-1.95, 0.11, 31.87], [-3.92, 4.35, 31.07], [-11.96, 4.35, 31.06], [-7.95, 4.35, 30.99], [-10.95, 0.12, 30.18], [-4.95, 0.11, 30.21], [-5.96, 1.52, 29.35], [-9.92, 1.53, 29.34], [-1.94, 1.53, 29.35], [-3.88, 0.09, 28.67], [0.01, 0.1, 28.59], [-7.93, 0.12, 28.47], [-11.09, 4.34, 27.53], [-4.81, 4.32, 27.71], [-5.81, 0.13, 26.92], [-9.99, 0.13, 26.95], [-7.93, 4.36, 26.01], [-1.95, 1.53, 39.22], [-3.89, 2.94, 38.23], [-11.99, 2.94, 38.23], [-10.8, 1.53, 37.78], [-5.08, 1.53, 37.78], [-5.99, 2.94, 36.81], [-9.9, 2.94, 36.8], [-1.95, 2.94, 36.73], [-4.0, 1.52, 36.01], [-11.88, 1.53, 36.01], [-7.95, 1.53, 36.02], [-10.86, 2.94, 35.17], [-5.03, 2.93, 35.17], [-6.03, 4.35, 34.31], [-9.86, 4.35, 34.31], [-1.96, 4.35, 34.36], [-3.93, 2.94, 33.53], [-11.96, 2.93, 33.54], [-7.95, 2.94, 33.47], [-10.94, 1.52, 32.7], [-4.95, 1.52, 32.7], [-5.98, 2.94, 31.85], [-9.91, 2.94, 31.85], [-1.95, 2.94, 31.87], [-3.91, 1.52, 31.07], [-11.97, 1.53, 31.06], [-7.94, 1.52, 30.97], [-10.95, 2.94, 30.18], [-4.94, 2.94, 30.2], [-5.99, 4.35, 29.35], [-9.91, 4.35, 29.34], [-1.94, 4.33, 29.36], [-3.89, 2.94, 28.65], [0.02, 2.96, 28.58], [-7.93, 2.93, 28.48], [-11.09, 1.53, 27.67], [-4.77, 1.53, 27.72], [-5.88, 2.9, 26.96], [-9.96, 2.91, 26.98], [-7.91, 1.5, 26.13]], "largest_force_eV_per_A": 0.026}, "notes_on_the_results": {"warnings": ["The joined cell has rearranged, moving an atom of Zn in ZnSe by 3.5 Å, and another search could end elsewhere."]}, "run_times": ["structure search with the learned potential PET-MAD and D3 (140 atoms): 256 s on 16 vCPUs (AMD EPYC).", "r²SCAN+rVV10 potentials and edges of a bulk crystal in our DFT code (2 atoms): 5 s on 16 vCPUs (Intel Xeon).", "HSE06 band edges of a bulk crystal in our DFT code (2 atoms): 6 s on 16 vCPUs (AMD EPYC).", "r²SCAN+rVV10 relaxation of a slab in our DFT code, 3 runs (60 to 140 atoms): 50 to 1,535 s each on 16 vCPUs (AMD EPYC, Intel Xeon).", "r²SCAN+rVV10 single point of a slab in our DFT code, 3 runs (60 to 140 atoms): 67 to 532 s each on 16 vCPUs (AMD EPYC)."]}